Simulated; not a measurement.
{"series": "Thermal ALD on NiAl(110) from NiCp(NO)", "what_changes": "the co-reactant", "about": "These values are gathered from the members' own records, and the series may have further members that aren't given here. A pair of members is compared in the methods that have both. The methods disagree on it if two put it in opposite orders, each by more than any stated margin, and it's otherwise too close to tell if one is within that margin. Signs are counted likewise. A percentage is null where the mean size is within the margin. Agreement between methods doesn't show that they're right.", "quantities": [{"quantity": "the lowest temperature at which the film grows, limited or not, in K", "methods_and_checks": ["Our own mean-field simulations of thermal ALD on one face of the film, every 25 °C from 50 to 650 °C, with rate constants from plane-wave DFT: rev-vdW-DF2's structures and vibrations, and each functional's single points. Doses are 10 Pa of the precursor for 2 s and 100 Pa of each co-reactant for 10 s. optB88-vdW is close kin to rev-vdW-DF2, and RPBE has no dispersion, which can give a molecule a false barrier to landing. The model has only the film's own surface and buries free carbon only where a quantity says so, so it can miss the decomposition that ends a real window. It assumes that by-products never return, so that an uphill cycle can run, that a dose of Si or B limits itself, and that just one layer of a compound film can react in a cycle, and mixes freely. It also assumes that H and a co-reactant's own species don't crowd the precursor's, though in DFT's layers they do. Many windows rest on that, so a note gives rev-vdW-DF2's value with shared crowding where it differs. Each cycle has its own list of steps, whose choice can change a carbon-bearing precursor's growth hundreds of times, and decide whether there is any. A full layer can jam, since a step's products need their whole size in it, which can give a false lack of growth. Growth can be very sensitive to those sizes: making one residue 7% smaller cut one cycle's a hundredfold, and giving fragments that differ only in H their own sizes, in place of one, moved some onsets by over 200 K, in several functionals alike. Growth counts as the film's where it's near its composition, the precursor doesn't go on depositing with its residues, and no one foreign solid stays favoured, with over one atom a nm² of its foreign elements on the face, through all the doses (in unlimited growth, the precursor's) of the last cycle, or of most of the last ones where they swing. One usually is after some dose, so a real film may be impure. Growth doesn't count as self-limited where a longer dose of the precursor, or of a co-reactant with Al or Zn, was found to raise the deposit steeply, to several layers. All four functionals put every checked deposition from a halide, a carbonyl or RuO4 too far uphill, by about half of its enthalpy's mean size, so a lack of growth, or etching, may be false even where they agree. This model missed our pass mark against published processes (70% of each outcome right, and temperatures within 50 K, better than guessing their median and 75% in order). So did an earlier version, whose cases guided its changes. It ran at its own doses, on flat faces, and is fitted to no case, but wasn't built blind to any. Growth counted, self-limited or not, at any temperature that the paper tried, unless one foreign solid stayed favoured. The figures are rev-vdW-DF2's. Its new cases are too few for a pass. Of 6 processes that grew the metal, it grew it in 3, but all of those are just old cases with one more dose. In 6 that grew an oxide or a nitride, it grew no metal, but nothing else either. For 7 precursors, its temperatures of decomposition were a mean 219 K from the published ones (42% of the absolute temperature; +162 K with its sign), or 120 K (23%; +40 K) if their carbon can become graphite, against 85 K for guessing their median. Many of the published ones are only upper bounds, and one is disputed. On the old cases, which are no test of the changes, it grew the metal in 19 of the 24 that did (RPBE in 4, and rev-vdW-DF2 in 2 if every adsorbate crowds every other), and wrongly in 3 of the 11 that didn't. It was off by 78 K (16%; +58 K) in 18 lowest reported temperatures of growth, against 47 K for guessing, and by 267 K (50%; +255 K) in 8 of decomposition, or 126 K (24%; +37 K) with graphite, against 86 K. Temperatures outside 50 to 650 °C count as those ends, and without graphite 9 of the 15 precursors didn't decompose below 650 °C. Most of the processes that grew the metal burn the ligands of Ru, Rh or Ir, and none confirms the model's growth from a chloride, or of a silicide or an aluminide. The model also missed our pass mark on published processes for Co, Cu, Ni, Pt, W and four nitrides, with no silicide or aluminide among them. They were listed beforehand, but the model was then changed after runs on closely related cycles, and a few weren't calculated. In rev-vdW-DF2 it grew the metal in 13 of 15 that did (7 if every adsorbate crowds every other, and 4 in RPBE), though two of those were only a Cu precursor's own decomposition. The count stayed at 13 until more of nitrogen's steps were added, which made it 14, but that came after these results had been seen, so the gain is no test. It grew the metal in just 2 of 12 more that had been set aside as poorer tests. It grew a conducting nitride in 2 of 10 that did, and only from 450 °C. Of 28 that gave an oxide, another nitride or nothing, it wrongly grew the conductor in 11 (4 with that crowding), and nothing in 14. With O₂ or O₃ as the only co-reactant, all 12 processes of Co, Cu, Ni and W really gave oxides, but it gave the metal in 7. It was off by a mean 122 K (23% of the absolute temperature; +89 K with its sign) in 11 lowest reported temperatures of growth, most of all on the nitrides, against 79 K for guessing their median. In 11 temperatures of decomposition, many only bounds and none on Cu or Ni, it was off by 264 K (51%; +264 K), or 135 K (26%; +84 K) with graphite, against 66 K. Those figures count as 650 °C the 2 that didn't grow below that, and the 7 that didn't decompose (1 with graphite)."], "members": [{"member": "Al(C2H5)3", "note": "None up to 923 K in rev-vdW-DF2, r²SCAN+rVV10, optB88-vdW and RPBE. The precursor's carbon has no sink in the model's main runs, so any that stays shuts the face, and limits the growth by assumption. A lack of deposition by the precursor alone, or a window's upper end, is therefore no sign that it's stable. In the other limit, if its carbon can also become graphite with no barrier, which may be too easy, the precursor alone still stops up to 650 °C in rev-vdW-DF2. Other residues, or fragments that don't reach bare C, can still shut the face, so that is no sign of stability either."}, {"member": "Al(CH3)2Cl and then H2", "note": "None up to 923 K in rev-vdW-DF2, r²SCAN+rVV10 and optB88-vdW. With shared crowding, 923 K. The cycles already deposit from 748 K in RPBE (solid Al2O3), and only the favouring of that solid keeps this from counting. How much of it would form wasn't calculated. The precursor's carbon has no sink in the model's main runs, so any that stays shuts the face, and limits the growth by assumption. A lack of deposition by the precursor alone, or a window's upper end, is therefore no sign that it's stable. In the other limit, if its carbon can also become graphite with no barrier, which may be too easy, the precursor alone still stops up to 650 °C in rev-vdW-DF2. Other residues, or fragments that don't reach bare C, can still shut the face, so that is no sign of stability either. Near or below the simulated amounts of O*, DFT's layers rebuild the face or react, so their saturation is unsure, and a real face may go on reacting.", "RPBE": 823.0}, {"member": "Al(CH3)3", "note": "None up to 923 K in rev-vdW-DF2, r²SCAN+rVV10, optB88-vdW and RPBE. The precursor's carbon has no sink in the model's main runs, so any that stays shuts the face, and limits the growth by assumption. A lack of deposition by the precursor alone, or a window's upper end, is therefore no sign that it's stable. In the other limit, if its carbon can also become graphite with no barrier, which may be too easy, the precursor alone still stops up to 650 °C in rev-vdW-DF2. Other residues, or fragments that don't reach bare C, can still shut the face, so that is no sign of stability either."}, {"member": "Al(CH3)3 and then H2", "note": "None up to 923 K in rev-vdW-DF2, r²SCAN+rVV10, optB88-vdW and RPBE. With shared crowding, 923 K. The precursor's carbon has no sink in the model's main runs, so any that stays shuts the face, and limits the growth by assumption. A lack of deposition by the precursor alone, or a window's upper end, is therefore no sign that it's stable. In the other limit, if its carbon can also become graphite with no barrier, which may be too easy, the precursor alone still stops up to 650 °C in rev-vdW-DF2. Other residues, or fragments that don't reach bare C, can still shut the face, so that is no sign of stability either. Near or below the simulated amounts of O*, DFT's layers rebuild the face or react, so their saturation is unsure, and a real face may go on reacting."}, {"member": "Al(CH3CH(CH2)CH3)3", "note": "None up to 923 K in rev-vdW-DF2, r²SCAN+rVV10, optB88-vdW and RPBE. The precursor's carbon has no sink in the model's main runs, so any that stays shuts the face, and limits the growth by assumption. A lack of deposition by the precursor alone, or a window's upper end, is therefore no sign that it's stable. In the other limit, if its carbon can also become graphite with no barrier, which may be too easy, the precursor alone still stops up to 650 °C in rev-vdW-DF2. Other residues, or fragments that don't reach bare C, can still shut the face, so that is no sign of stability either."}, {"member": "Al(N(CH3)2)3 and then H2", "note": "None up to 923 K in rev-vdW-DF2, r²SCAN+rVV10, optB88-vdW and RPBE. The cycles already deposit from 723 K in rev-vdW-DF2 (solid Al2O3) and 848 K in optB88-vdW (solid Al2O3), and only the favouring of that solid keeps this from counting. How much of it would form wasn't calculated. The precursor's carbon has no sink in the model's main runs, so any that stays shuts the face, and limits the growth by assumption. A lack of deposition by the precursor alone, or a window's upper end, is therefore no sign that it's stable. In the other limit, if its carbon can also become graphite with no barrier, which may be too easy, the precursor alone still stops up to 650 °C in rev-vdW-DF2. Other residues, or fragments that don't reach bare C, can still shut the face, so that is no sign of stability either. Near or below the simulated amounts of O*, DFT's layers rebuild the face or react, so their saturation is unsure, and a real face may go on reacting."}, {"member": "AlCl3 and then H2", "note": "None up to 923 K in rev-vdW-DF2, r²SCAN+rVV10, optB88-vdW and RPBE. The precursor's carbon has no sink in the model's main runs, so any that stays shuts the face, and limits the growth by assumption. A lack of deposition by the precursor alone, or a window's upper end, is therefore no sign that it's stable. In the other limit, if its carbon can also become graphite with no barrier, which may be too easy, the precursor alone still stops up to 650 °C in rev-vdW-DF2. Other residues, or fragments that don't reach bare C, can still shut the face, so that is no sign of stability either. In rev-vdW-DF2 at 375 °C a dose converts or removes nearly all of the main solid in the one layer within reach, so with a deeper reach it might go on. Near or below the simulated amounts of O*, DFT's layers rebuild the face or react, so their saturation is unsure, and a real face may go on reacting."}, {"member": "AlH(CH3)2", "note": "None up to 923 K in rev-vdW-DF2, r²SCAN+rVV10, optB88-vdW and RPBE. The precursor's carbon has no sink in the model's main runs, so any that stays shuts the face, and limits the growth by assumption. A lack of deposition by the precursor alone, or a window's upper end, is therefore no sign that it's stable. In the other limit, if its carbon can also become graphite with no barrier, which may be too easy, the precursor alone still stops up to 650 °C in rev-vdW-DF2. Other residues, or fragments that don't reach bare C, can still shut the face, so that is no sign of stability either. Near or below the simulated amounts of Al(CH3)*, DFT's layers rebuild the face or react, so their saturation is unsure, and a real face may go on reacting."}, {"member": "AlH3(N(CH3)3)", "note": "None up to 923 K in rev-vdW-DF2, r²SCAN+rVV10, optB88-vdW and RPBE. In r²SCAN+rVV10 it may lie at a temperature above 673 K whose equations couldn't be integrated. The precursor's carbon has no sink in the model's main runs, so any that stays shuts the face, and limits the growth by assumption. A lack of deposition by the precursor alone, or a window's upper end, is therefore no sign that it's stable. In the other limit, if its carbon can also become graphite with no barrier, which may be too easy, the precursor alone still stops up to 650 °C in rev-vdW-DF2. Other residues, or fragments that don't reach bare C, can still shut the face, so that is no sign of stability either. Near or below the simulated amounts of O*, DFT's layers rebuild the face or react, so their saturation is unsure, and a real face may go on reacting."}, {"member": "AlI3 and then H2", "note": "None up to 923 K in r²SCAN+rVV10, optB88-vdW and RPBE. With shared crowding, 923 K. The cycles already deposit from 723 K in rev-vdW-DF2 (solid Al2O3) and 748 K in r²SCAN+rVV10 (solid Al2O3), and only the favouring of that solid keeps this from counting. How much of it would form wasn't calculated. The precursor's carbon has no sink in the model's main runs, so any that stays shuts the face, and limits the growth by assumption. A lack of deposition by the precursor alone, or a window's upper end, is therefore no sign that it's stable. In the other limit, if its carbon can also become graphite with no barrier, which may be too easy, the precursor alone still stops up to 650 °C in rev-vdW-DF2. Other residues, or fragments that don't reach bare C, can still shut the face, so that is no sign of stability either. Near or below the simulated amounts of O*, DFT's layers rebuild the face or react, so their saturation is unsure, and a real face may go on reacting.", "rev-vdW-DF2": 898.0}]}, {"quantity": "the width of the film's window of self-limited growth up to 400 °C, in K (25 for each temperature in it)", "methods_and_checks": ["Our own mean-field simulations of thermal ALD on one face of the film, every 25 °C from 50 to 650 °C, with rate constants from plane-wave DFT: rev-vdW-DF2's structures and vibrations, and each functional's single points. Doses are 10 Pa of the precursor for 2 s and 100 Pa of each co-reactant for 10 s. optB88-vdW is close kin to rev-vdW-DF2, and RPBE has no dispersion, which can give a molecule a false barrier to landing. The model has only the film's own surface and buries free carbon only where a quantity says so, so it can miss the decomposition that ends a real window. It assumes that by-products never return, so that an uphill cycle can run, that a dose of Si or B limits itself, and that just one layer of a compound film can react in a cycle, and mixes freely. It also assumes that H and a co-reactant's own species don't crowd the precursor's, though in DFT's layers they do. Many windows rest on that, so a note gives rev-vdW-DF2's value with shared crowding where it differs. Each cycle has its own list of steps, whose choice can change a carbon-bearing precursor's growth hundreds of times, and decide whether there is any. A full layer can jam, since a step's products need their whole size in it, which can give a false lack of growth. Growth can be very sensitive to those sizes: making one residue 7% smaller cut one cycle's a hundredfold, and giving fragments that differ only in H their own sizes, in place of one, moved some onsets by over 200 K, in several functionals alike. Growth counts as the film's where it's near its composition, the precursor doesn't go on depositing with its residues, and no one foreign solid stays favoured, with over one atom a nm² of its foreign elements on the face, through all the doses (in unlimited growth, the precursor's) of the last cycle, or of most of the last ones where they swing. One usually is after some dose, so a real film may be impure. Growth doesn't count as self-limited where a longer dose of the precursor, or of a co-reactant with Al or Zn, was found to raise the deposit steeply, to several layers. All four functionals put every checked deposition from a halide, a carbonyl or RuO4 too far uphill, by about half of its enthalpy's mean size, so a lack of growth, or etching, may be false even where they agree. This model missed our pass mark against published processes (70% of each outcome right, and temperatures within 50 K, better than guessing their median and 75% in order). So did an earlier version, whose cases guided its changes. It ran at its own doses, on flat faces, and is fitted to no case, but wasn't built blind to any. Growth counted, self-limited or not, at any temperature that the paper tried, unless one foreign solid stayed favoured. The figures are rev-vdW-DF2's. Its new cases are too few for a pass. Of 6 processes that grew the metal, it grew it in 3, but all of those are just old cases with one more dose. In 6 that grew an oxide or a nitride, it grew no metal, but nothing else either. For 7 precursors, its temperatures of decomposition were a mean 219 K from the published ones (42% of the absolute temperature; +162 K with its sign), or 120 K (23%; +40 K) if their carbon can become graphite, against 85 K for guessing their median. Many of the published ones are only upper bounds, and one is disputed. On the old cases, which are no test of the changes, it grew the metal in 19 of the 24 that did (RPBE in 4, and rev-vdW-DF2 in 2 if every adsorbate crowds every other), and wrongly in 3 of the 11 that didn't. It was off by 78 K (16%; +58 K) in 18 lowest reported temperatures of growth, against 47 K for guessing, and by 267 K (50%; +255 K) in 8 of decomposition, or 126 K (24%; +37 K) with graphite, against 86 K. Temperatures outside 50 to 650 °C count as those ends, and without graphite 9 of the 15 precursors didn't decompose below 650 °C. Most of the processes that grew the metal burn the ligands of Ru, Rh or Ir, and none confirms the model's growth from a chloride, or of a silicide or an aluminide. The model also missed our pass mark on published processes for Co, Cu, Ni, Pt, W and four nitrides, with no silicide or aluminide among them. They were listed beforehand, but the model was then changed after runs on closely related cycles, and a few weren't calculated. In rev-vdW-DF2 it grew the metal in 13 of 15 that did (7 if every adsorbate crowds every other, and 4 in RPBE), though two of those were only a Cu precursor's own decomposition. The count stayed at 13 until more of nitrogen's steps were added, which made it 14, but that came after these results had been seen, so the gain is no test. It grew the metal in just 2 of 12 more that had been set aside as poorer tests. It grew a conducting nitride in 2 of 10 that did, and only from 450 °C. Of 28 that gave an oxide, another nitride or nothing, it wrongly grew the conductor in 11 (4 with that crowding), and nothing in 14. With O₂ or O₃ as the only co-reactant, all 12 processes of Co, Cu, Ni and W really gave oxides, but it gave the metal in 7. It was off by a mean 122 K (23% of the absolute temperature; +89 K with its sign) in 11 lowest reported temperatures of growth, most of all on the nitrides, against 79 K for guessing their median. In 11 temperatures of decomposition, many only bounds and none on Cu or Ni, it was off by 264 K (51%; +264 K), or 135 K (26%; +84 K) with graphite, against 66 K. Those figures count as 650 °C the 2 that didn't grow below that, and the 7 that didn't decompose (1 with graphite)."], "members": [{"member": "Al(C2H5)3", "note": "The precursor's carbon has no sink in the model's main runs, so any that stays shuts the face, and limits the growth by assumption. A lack of deposition by the precursor alone, or a window's upper end, is therefore no sign that it's stable. In the other limit, if its carbon can also become graphite with no barrier, which may be too easy, the precursor alone still stops up to 650 °C in rev-vdW-DF2. Other residues, or fragments that don't reach bare C, can still shut the face, so that is no sign of stability either.", "rev-vdW-DF2": 0.0, "r²SCAN+rVV10": 0.0, "optB88-vdW": 0.0, "RPBE": 0.0}, {"member": "Al(CH3)2Cl and then H2", "note": "The precursor's carbon has no sink in the model's main runs, so any that stays shuts the face, and limits the growth by assumption. A lack of deposition by the precursor alone, or a window's upper end, is therefore no sign that it's stable. In the other limit, if its carbon can also become graphite with no barrier, which may be too easy, the precursor alone still stops up to 650 °C in rev-vdW-DF2. Other residues, or fragments that don't reach bare C, can still shut the face, so that is no sign of stability either. Near or below the simulated amounts of O*, DFT's layers rebuild the face or react, so their saturation is unsure, and a real face may go on reacting.", "rev-vdW-DF2": 0.0, "r²SCAN+rVV10": 0.0, "optB88-vdW": 0.0, "RPBE": 0.0}, {"member": "Al(CH3)3", "note": "The precursor's carbon has no sink in the model's main runs, so any that stays shuts the face, and limits the growth by assumption. A lack of deposition by the precursor alone, or a window's upper end, is therefore no sign that it's stable. In the other limit, if its carbon can also become graphite with no barrier, which may be too easy, the precursor alone still stops up to 650 °C in rev-vdW-DF2. Other residues, or fragments that don't reach bare C, can still shut the face, so that is no sign of stability either.", "rev-vdW-DF2": 0.0, "r²SCAN+rVV10": 0.0, "optB88-vdW": 0.0, "RPBE": 0.0}, {"member": "Al(CH3)3 and then H2", "note": "The precursor's carbon has no sink in the model's main runs, so any that stays shuts the face, and limits the growth by assumption. A lack of deposition by the precursor alone, or a window's upper end, is therefore no sign that it's stable. In the other limit, if its carbon can also become graphite with no barrier, which may be too easy, the precursor alone still stops up to 650 °C in rev-vdW-DF2. Other residues, or fragments that don't reach bare C, can still shut the face, so that is no sign of stability either. Near or below the simulated amounts of O*, DFT's layers rebuild the face or react, so their saturation is unsure, and a real face may go on reacting.", "rev-vdW-DF2": 0.0, "r²SCAN+rVV10": 0.0, "optB88-vdW": 0.0, "RPBE": 0.0}, {"member": "Al(CH3CH(CH2)CH3)3", "note": "The precursor's carbon has no sink in the model's main runs, so any that stays shuts the face, and limits the growth by assumption. A lack of deposition by the precursor alone, or a window's upper end, is therefore no sign that it's stable. In the other limit, if its carbon can also become graphite with no barrier, which may be too easy, the precursor alone still stops up to 650 °C in rev-vdW-DF2. Other residues, or fragments that don't reach bare C, can still shut the face, so that is no sign of stability either.", "rev-vdW-DF2": 0.0, "r²SCAN+rVV10": 0.0, "optB88-vdW": 0.0, "RPBE": 0.0}, {"member": "Al(N(CH3)2)3 and then H2", "note": "The precursor's carbon has no sink in the model's main runs, so any that stays shuts the face, and limits the growth by assumption. A lack of deposition by the precursor alone, or a window's upper end, is therefore no sign that it's stable. In the other limit, if its carbon can also become graphite with no barrier, which may be too easy, the precursor alone still stops up to 650 °C in rev-vdW-DF2. Other residues, or fragments that don't reach bare C, can still shut the face, so that is no sign of stability either. Near or below the simulated amounts of O*, DFT's layers rebuild the face or react, so their saturation is unsure, and a real face may go on reacting.", "rev-vdW-DF2": 0.0, "r²SCAN+rVV10": 0.0, "optB88-vdW": 0.0, "RPBE": 0.0}, {"member": "AlCl3 and then H2", "note": "The precursor's carbon has no sink in the model's main runs, so any that stays shuts the face, and limits the growth by assumption. A lack of deposition by the precursor alone, or a window's upper end, is therefore no sign that it's stable. In the other limit, if its carbon can also become graphite with no barrier, which may be too easy, the precursor alone still stops up to 650 °C in rev-vdW-DF2. Other residues, or fragments that don't reach bare C, can still shut the face, so that is no sign of stability either. In rev-vdW-DF2 at 375 °C a dose converts or removes nearly all of the main solid in the one layer within reach, so with a deeper reach it might go on. Near or below the simulated amounts of O*, DFT's layers rebuild the face or react, so their saturation is unsure, and a real face may go on reacting.", "rev-vdW-DF2": 0.0, "r²SCAN+rVV10": 0.0, "optB88-vdW": 0.0, "RPBE": 0.0}, {"member": "AlH(CH3)2", "note": "The precursor's carbon has no sink in the model's main runs, so any that stays shuts the face, and limits the growth by assumption. A lack of deposition by the precursor alone, or a window's upper end, is therefore no sign that it's stable. In the other limit, if its carbon can also become graphite with no barrier, which may be too easy, the precursor alone still stops up to 650 °C in rev-vdW-DF2. Other residues, or fragments that don't reach bare C, can still shut the face, so that is no sign of stability either. Near or below the simulated amounts of Al(CH3)*, DFT's layers rebuild the face or react, so their saturation is unsure, and a real face may go on reacting.", "rev-vdW-DF2": 0.0, "r²SCAN+rVV10": 0.0, "optB88-vdW": 0.0, "RPBE": 0.0}, {"member": "AlH3(N(CH3)3)", "note": "The precursor's carbon has no sink in the model's main runs, so any that stays shuts the face, and limits the growth by assumption. A lack of deposition by the precursor alone, or a window's upper end, is therefore no sign that it's stable. In the other limit, if its carbon can also become graphite with no barrier, which may be too easy, the precursor alone still stops up to 650 °C in rev-vdW-DF2. Other residues, or fragments that don't reach bare C, can still shut the face, so that is no sign of stability either. Near or below the simulated amounts of O*, DFT's layers rebuild the face or react, so their saturation is unsure, and a real face may go on reacting.", "rev-vdW-DF2": 0.0, "r²SCAN+rVV10": 0.0, "optB88-vdW": 0.0, "RPBE": 0.0}, {"member": "AlI3 and then H2", "note": "The precursor's carbon has no sink in the model's main runs, so any that stays shuts the face, and limits the growth by assumption. A lack of deposition by the precursor alone, or a window's upper end, is therefore no sign that it's stable. In the other limit, if its carbon can also become graphite with no barrier, which may be too easy, the precursor alone still stops up to 650 °C in rev-vdW-DF2. Other residues, or fragments that don't reach bare C, can still shut the face, so that is no sign of stability either. Near or below the simulated amounts of O*, DFT's layers rebuild the face or react, so their saturation is unsure, and a real face may go on reacting.", "rev-vdW-DF2": 0.0, "r²SCAN+rVV10": 0.0, "optB88-vdW": 0.0, "RPBE": 0.0}], "agreement": {"margin": 25.0, "all methods but RPBE": {"on_each_member's_sign": {"agree": 0, "disagree": 0, "too_close_to_tell": 10}, "on_each_pair's_order": {"agree": 0, "disagree": 0, "too_close_to_tell": 45}}, "all methods": {"on_each_member's_sign": {"agree": 0, "disagree": 0, "too_close_to_tell": 10}, "on_each_pair's_order": {"agree": 0, "disagree": 0, "too_close_to_tell": 45}}, "r²SCAN+rVV10 against rev-vdW-DF2": {"on_each_member's_sign": {"agree": 0, "disagree": 0, "too_close_to_tell": 10}, "on_each_pair's_order": {"agree": 0, "disagree": 0, "too_close_to_tell": 45}, "mean_difference": 0.0, "mean_absolute_difference_as_percent_of_the_mean_size": null, "mean_absolute_difference_in_changes_between_members_as_percent_of_their_mean_size": null}, "optB88-vdW against rev-vdW-DF2": {"on_each_member's_sign": {"agree": 0, "disagree": 0, "too_close_to_tell": 10}, "on_each_pair's_order": {"agree": 0, "disagree": 0, "too_close_to_tell": 45}, "mean_difference": 0.0, "mean_absolute_difference_as_percent_of_the_mean_size": null, "mean_absolute_difference_in_changes_between_members_as_percent_of_their_mean_size": null}, "RPBE against rev-vdW-DF2": {"on_each_member's_sign": {"agree": 0, "disagree": 0, "too_close_to_tell": 10}, "on_each_pair's_order": {"agree": 0, "disagree": 0, "too_close_to_tell": 45}, "mean_difference": 0.0, "mean_absolute_difference_as_percent_of_the_mean_size": null, "mean_absolute_difference_in_changes_between_members_as_percent_of_their_mean_size": null}}}]}